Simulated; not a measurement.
{"property": "local vibrational modes of a defect", "host": "wurtzite BeO", "formula": "BeO", "defect": "B on a site of Be paired with F on a site of O", "symbol": "B_Be–F_O", "charge": "+1", "space_group_of_the_host": "P6_3mc", "series": ["Local modes of B on a site of Be paired with another defect, in wurtzite BeO", "Local modes of B_Be–F_O in wurtzite BeO, by charge", "Local modes of B_Be–F_O(+1) across hosts"], "method": "Every value is calculated by DFT, and not measured, in the plane-wave PAW program VASP 6.6.1, and is in the meta-GGA r²SCAN unless it's under another method's name. The cell has 104 sites, on the lattice of r²SCAN in our DFT code, with one mean-value k-point, a cutoff of 500 eV and the PAW files B_GW, Be, F_GW_new and O_GW_new. Its charge has a uniform background, and its forces no correction for that. Each run began with a rough one in PBEsol, from neutral atoms, whose mismatch in charge can set off a BRMIX warning there. The form and spin that it starts from were the lowest at this charge in HSE06, in a search of many sites, shapes and spins in our DFT code, on an earlier build, in which this charge is stable for some Fermi levels. That leaves out states whose carrier spreads into the host's bands. Such a search misses a lower form in about 4% of cases. r²SCAN relaxed that start, and moved each light atom (B#1 and F#2) by ±0.02 Å along three axes. The other force constants began as the perfect supercell's in r²SCAN, with guessed springs for new bonds. Those that a local mode needs were then calculated, by further moves along it, until at least 95% of it lay along calculated moves. That analysis is by our own code. To compare methods, the screened hybrid HSE06 and the GGAs PBEsol and RPBE were each set to relax the defect in that cell, and to move one light atom there along its stiffest axis. All keep that one lattice. Each method's own would change its values. There is no dispersion term, spin–orbit coupling, temperature or zero-point expansion of the lattice.", "lab_check": "For modes of heavier atoms, r²SCAN passed a check against 45 measured lines in semiconductors, with none in an oxide. It found no mode for one. Its harmonic values of the rest were 2.0% off on average and 9% at worst, and its changes between defects in one host were 8% off, with the right sign in 269 of the 270 that were over 3%. HSE06 was about 2% off, and PBEsol and RPBE 3 to 4% too low. Over both H and heavier atoms, 45 isotope shifts were 4.6% off. Most of the measured lines were read in abstracts, reviews and tables, and no mode in a gap of the host's bands was among them.", "known_error": "In 95 defects in oxides, nitrides and other crystals with wide gaps, a cell of about twice this size changed local modes by 0.5% on average and 2.6% at most, but for one that relaxed otherwise. A 2×2×2 k-mesh changed those of about 120 defects by 0.2% on average and 3% at most. Harder PAW files at 950 eV changed 115 defects' modes by 0.5% on average and 7% at most. Moving every atom changed three defects' by at most 0.2%. A mode near a band's edge can count as local in one cell and not in another, and one can be missed if it's weakly localised, above all in a gap, or if it lies mostly on a displaced neighbour. Under 1,000 cm⁻¹ HSE06's values, which come from its forces, are now and then rough. ", "definitions": "A local mode here lies outside the perfect crystal's phonon bands (over 1% above their top, or in a gap and 2.5% clear of them), and has at least 30% of its kinetic energy on the light atoms and their neighbours. The defect's other atoms may have modes of their own, which are given apart, and only where they were calculated and lie over 2% above the bands. The point group is that of the atoms within about 3 Å of the defect, to 0.05 Å. Modes that it makes degenerate are given as one, at their mean, since the cell's shape and its k-points can split them, and can lower the point group too. Wavenumbers are harmonic unless they're called anharmonic, and are for each element's commonest isotope. Whether a mode shows in infrared absorption or Raman scattering isn't calculated. A light atom's force constants and own wavenumbers are with every other atom held, along its three principal axes, and aren't lines of a spectrum. Its quartiles are those of the wavenumbers among which its kinetic energy along that axis is shared once all atoms move. Inside the host's bands these are rough, since they rest mostly on the perfect crystal's force constants, and are no sharp lines. A small v is a vacancy.", "structure_in_r²SCAN": {"shape": "One B lies on a 4-fold site of Be, with 3 O at 1.50 to 1.51 Å. One F lies 0.50 Å from a 4-fold site of O, with 3 Be at 1.66 to 1.67 Å. Those two atoms are 2.36 Å apart.", "point_group": "Cs", "atoms_Å": {"B#1": "0.000 0.000 0.000", "F#2": "1.907 -1.107 -0.837", "O#3": "0.073 -0.043 1.499", "O#4": "0.102 1.390 -0.573", "O#5": "-1.155 -0.780 -0.573", "Be#6": "1.561 -2.557 -0.099", "Be#7": "1.571 -0.908 -2.456", "Be#8": "2.990 -0.074 -0.099"}, "largest_force_left_eV/Å": 0.006}, "electrons_in_r²SCAN": {"net_spin_μB": 1, "moments_in_the_atoms'_spheres_μB": {"B#1": 0.44, "F#2": 0.06}, "least_gap_within_one_spin_at_the_k_point_eV": 4.31, "energies_of_other_net_spins_above_it_unrelaxed_eV": {"3 μB": 9.21}}, "top_of_the_host's_phonon_bands_in_r²SCAN": "1090 cm⁻¹, from the force constants of a perfect cell of 224 sites. Those lack the long-range field of the longest longitudinal optical waves, which may lie higher, or in a gap. Without that field a gap among the optical bands can also close, and a mode in it then isn't listed.", "local_modes": "In r²SCAN none was found about B#1 and F#2, whose motion is shared among the host's own modes, or only weakly localised.", "light_atoms_in_r²SCAN": [{"atom": "B#1", "neighbours_Å": {"O#3": 1.501, "O#5": 1.507, "O#4": 1.507}, "principal_axes": [{"axis": "0.16 -0.08 0.98", "force_constant_eV/Å²": 24.4, "own_wavenumber_cm⁻¹": 776, "quartiles_cm⁻¹": [450, 790, 930]}, {"axis": "0.51 0.86 -0.02", "force_constant_eV/Å²": 23.0, "own_wavenumber_cm⁻¹": 754, "quartiles_cm⁻¹": [440, 780, 930]}, {"axis": "0.85 -0.50 -0.18", "force_constant_eV/Å²": 21.8, "own_wavenumber_cm⁻¹": 734, "quartiles_cm⁻¹": [590, 790, 840]}]}, {"atom": "F#2", "neighbours_Å": {"Be#6": 1.664, "Be#7": 1.665, "Be#8": 1.668}, "principal_axes": [{"axis": "-0.53 -0.85 0.03", "force_constant_eV/Å²": 12.9, "own_wavenumber_cm⁻¹": 429, "quartiles_cm⁻¹": [270, 410, 500]}, {"axis": "0.39 -0.20 0.90", "force_constant_eV/Å²": 11.9, "own_wavenumber_cm⁻¹": 412, "quartiles_cm⁻¹": [260, 360, 490]}, {"axis": "0.76 -0.49 -0.44", "force_constant_eV/Å²": 11.2, "own_wavenumber_cm⁻¹": 401, "quartiles_cm⁻¹": [300, 370, 420]}]}], "own_wavenumber_of_B#1_along_its_stiffest_axis": {"by_method_cm⁻¹": {"r²SCAN": 776, "HSE06": 801, "PBEsol": 792, "RPBE": 783}, "methods'_range_as_%_of_their_mean": 3.2}, "bonds_by_method_Å": {"mean from B#1 to O#3, O#5 and O#4": {"r²SCAN": 1.505, "HSE06": 1.499, "PBEsol": 1.501, "RPBE": 1.506}, "mean from F#2 to Be#6, Be#7 and Be#8": {"r²SCAN": 1.666, "HSE06": 1.664, "PBEsol": 1.665, "RPBE": 1.668}}, "host_crystal": {"primitive_cell_Å": ["2.6907 0.0000 0.0000", "-1.3454 2.3303 0.0000", "0.0000 0.0000 4.3706"], "supercell_matrices": {"104 sites": [[-1, -4, 0], [-3, 1, 0], [-1, -2, -2]]}}, "run_times": ["r²SCAN relaxation, force constants and local modes, in VASP, in the small cell (104 atoms): 2,665 s on 16 vCPUs (AMD EPYC).", "HSE06 relaxation and displacements, in VASP, in the small cell (104 atoms): 2,233 s on 32 vCPUs (AMD EPYC).", "PBEsol relaxation and displacements, in VASP, in the small cell (104 atoms): 645 s on 16 vCPUs (Intel Xeon).", "RPBE relaxation and displacements, in VASP, in the small cell (104 atoms): 394 s on 16 vCPUs (Intel Xeon).", "r²SCAN single point at another spin, in VASP, in the small cell (104 atoms): 92 s on 16 vCPUs (Intel Xeon)."]}